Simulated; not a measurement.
{"reaction": "Mo(CH2CHCH2)Cp(CO)2 + Si2H6 → Mo(SiH3)Cp(CO)2 + SiH3CH2CHCH2", "what": "Silylation in the gas: CH2CHCH2 on Mo changes places with SiH3 on the Si of Si2H6.", "abbreviations": {"Cp": "cyclopentadienyl, C5H5", "CH2CHCH2": "allyl"}, "about": "One reaction of two uncharged molecules in the gas. The first is a precursor for atomic layer or chemical vapour deposition, a fragment of one or the product of its earlier exchanges, and the other a co-reactant, etchant, by-product or radical that it may meet. Such reactions run where doses overlap, and are only analogues of those on a surface. The reaction was listed by rule, so the same pair may react faster in another way, and its molecules may never have been made. Each is taken as a monomer, though some, such as BH3 and many of Al's, dimerise. Formulas show which atoms are joined, and no multiple bonds.", "method": {"program": "PySCF 2.15.1, in Gaussian basis sets with density fitting. Elements beyond Kr have scalar-relativistic core potentials, and lighter ones no relativity.", "search": "The learned potential OrbMol-v2 searched each molecule's shapes, conformers and spins. It sought the path from random guesses with the bonds half made, and by drawing the free molecules together, and followed each saddle down on both sides. Isomers of one complex are taken to interconvert freely.", "structures": "The lowest few forms of each molecule and the lowest path's saddles were relaxed in ωB97X-D3(BJ), in def2-TZVP with def2-SVP on C and H. So were that path's intermediates, and the reactants' complex and the deepest one where the potential binds them by over 34 kJ/mol, in one whole spin. That functional also gave the harmonic vibrations (by finite differences), the dipoles, the Mayer bond orders and the Hirshfeld charges, whose free atoms are spherical, spin-restricted Hartree–Fock ones.", "energies": "Single points on those structures in def2-TZVPD, with no counterpoise correction. ωB97M-V is the main method, and each molecule has the spin that is lowest in it. Open shells are unrestricted, and so is a singlet saddle, pair's complex or molecule with a partly filled d shell, where ωB97X-D3(BJ) finds that lower. Those states were tested for stability only in that functional, from which the others start. The d⁰ molecules of Cr, Ru and Os were tested too, unless a doubt says otherwise, but are taken as open shells only where all four functionals prefer that by 8 kJ/mol or more, since exact exchange favours it. Other singlet molecules are restricted and untested. r²SCAN has no exact exchange, and usually puts barriers too low. Spin–orbit coupling is left out, but for the levels of free O, OH and halogen atoms, which are from separate first-order PBE0 runs in our DFT code.", "thermal_terms": "Ideal gases at 1 bar, of rigid rotors with unscaled harmonic vibrations, each in one conformer. The entropy of modes under about 100 cm⁻¹ is damped by Grimme's formula. All the methods share these terms.", "rates": "Transition-state theory from the free reactants over each saddle, with Eckart's tunnelling. That is in series with their meeting, as hard spheres 5 Å across, and with the products' parting, by detailed balance with such a meeting (or for a single product, with its falling apart at kT/h). They're forward rates, in the limit of high pressure, with any complex in a steady state. An error of 10 kJ/mol changes one eightfold at 300 °C. The shared entropies' error can be tenfold too, and isn't in the spread."}, "known_errors": ["Against measurements on small molecules, ωB97M-V missed three of our five marks. Its reaction enthalpies are off by 7 kJ/mol on average (8%) in 27 cases with no transition metal, which passed, and by 20 (24%) in 14 with one, which missed. Its 16 rates of abstraction are off threefold on average, which passed. Its 12 other rates are off twentyfold, and their changes between like cases by 106%, which missed. The worst are its only two of transition metals: Ti(NMe2)4 with NH3 is ten million times too slow, for no known reason, and Fe(CO)4 with H2, which changes spin, 20,000 times too fast. Its 20 activation energies are off by 7 kJ/mol (42%), which missed. In that order CCSD(T), which lacks that Ti case, is off by 6%, 16%, elevenfold, eightfold and 21%. Four more cases have no calculated rate. Nearly all the rates are of silanes and germanes, and none is of Mo, W, Ru, Rh or Ir, nor of an exchange between centres, a silylation, an addition to an oxo or a transfer of O.", "In 47 random cases with a rate, most of them small, a separate search from other random starts gave one over ten times higher in 1 (2%), by 300,000 times, and over ten times lower in 2.", "DFT refines only the potential's lowest saddle for a stage, unless that fails. "], "molecules": {"Mo(CH2CHCH2)Cp(CO)2": {"spin": "singlet", "reacting_bonds": ["Mo–C 2.20 Å, order 0.59; summed over that group's 3 donor atoms, 1.98"], "charges_e": ["Mo +0.38"], "dipole_D": 3.95, "symmetry_number": 1}, "Si2H6": {"spin": "singlet", "reacting_bonds": ["Si–Si 2.33 Å, order 0.95"], "charges_e": ["Si +0.20"], "dipole_D": 0.0, "symmetry_number": 6}, "Mo(SiH3)Cp(CO)2": {"spin": "singlet", "reacting_bonds": ["Mo–Si 2.31 Å, order 1.09"], "charges_e": ["Mo +0.25"], "dipole_D": 3.51, "symmetry_number": 1}, "SiH3CH2CHCH2": {"spin": "singlet", "reacting_bonds": ["Si–C 1.88 Å, order 1.03"], "charges_e": ["Si +0.31"], "dipole_D": 0.57, "symmetry_number": 1}}, "reaction_enthalpy_at_298_K_kJ_mol": {"ωB97M-V": 35.8, "PW6B95-D3(BJ)": 43.8, "PBE0-D3(BJ)": 48.7, "r²SCAN-D4": 52.4, "range": "16.6 kJ/mol, 37% of their mean size", "signs": "agree"}, "of_which_zero_point_kJ_mol": -2.4, "reaction_entropy_at_298_K_J_mol_K": 41.7, "ωB97M-V_reaction_free_energy_at_1_bar_kJ_mol": {"100 °C": 20.4, "200 °C": 16.7, "300 °C": 13.1, "400 °C": 9.5}, "paths": [{"whole_spin": "singlet", "tries": 264, "path": "The lowest found. A lower one may exist.", "stages": [{"imaginary_mode_cm-1": "363i", "enthalpy_over_the_free_reactants_at_298_K_kJ_mol": {"ωB97M-V": 184.7, "PW6B95-D3(BJ)": 174.6, "PBE0-D3(BJ)": 177.8, "r²SCAN-D4": 185.1, "range": "10.5 kJ/mol, 6% of their mean size", "signs": "agree"}, "of_which_zero_point_kJ_mol": 7.8, "entropy_at_298_K_J_mol_K": -183.1, "parting": ["Mo–C 2.38 Å, order 0.70; summed over that group's 3 donor atoms, 0.85", "Si–Si 2.75 Å, order 0.27"], "forming": ["Mo–Si 2.45 Å, order 0.89", "Si–C 2.35 Å, order 0.45"], "charge_on_the_first_reactants_atoms_e": 0.03, "structure_Å": "Mo 0.00 0.00 0.00; C -0.25 2.34 0.29; H -0.88 2.83 -0.47; H -0.78 2.29 1.25; C 1.06 2.89 0.41; H 1.62 2.59 1.30; C 1.74 3.67 -0.51; H 2.73 4.06 -0.25; H 1.18 4.25 -1.25; C -0.64 -0.07 2.29; H -0.66 0.81 2.94; C 0.46 -0.94 2.12; H 1.41 -0.87 2.65; C 0.07 -1.95 1.19; H 0.69 -2.79 0.88; C -1.27 -1.70 0.79; H -1.87 -2.32 0.13; C -1.71 -0.52 1.47; H -2.70 -0.07 1.40; C -1.20 0.58 -1.47; O -1.92 0.88 -2.31; C 0.65 -1.04 -1.52; O 0.98 -1.72 -2.39; Si 2.43 0.31 -0.06; H 3.34 -0.70 -0.66; H 3.19 0.81 1.14; H 3.05 1.54 -0.92; Si 2.15 2.06 -2.17; H 3.08 3.04 -2.79; H 0.71 2.28 -2.44; H 2.44 0.78 -2.90"}], "lowest_complexes_found": [{"what": "the products' complex", "enthalpy_over_the_free_reactants_at_298_K_kJ_mol": {"ωB97M-V": -44.7, "PW6B95-D3(BJ)": -38.9, "PBE0-D3(BJ)": -42.6, "r²SCAN-D4": -37.7, "range": "7.0 kJ/mol, 17% of their mean size", "signs": "agree"}, "entropy_at_298_K_J_mol_K": -175.4, "parting": ["Mo–C 2.31 Å, order 0.68; summed over that group's 3 donor atoms, 1.38", "Si–Si 5.85 Å, order 0.00"], "forming": ["Mo–Si 2.54 Å, order 0.83", "Si–C 1.88 Å, order 1.05"], "other_bonds_between_the_two": ["C–Si 2.89 Å, order 0.12", "C–Si 2.54 Å, order 0.13"], "charge_on_the_first_reactants_atoms_e": 0.06}, {"what": "an intermediate that of the reacting bonds has only the old Mo–C and the new Mo–Si, off the path that was found", "enthalpy_over_the_free_reactants_at_298_K_kJ_mol": {"ωB97M-V": 59.4, "PW6B95-D3(BJ)": 59.7, "PBE0-D3(BJ)": 68.3, "r²SCAN-D4": 84.8, "range": "25.4 kJ/mol, 37% of their mean size", "signs": "agree"}, "entropy_at_298_K_J_mol_K": -176.1, "parting": ["Mo–C 2.31 Å, order 0.86; summed over that group's 3 donor atoms, 0.91", "Si–Si 2.84 Å, order 0.21"], "forming": ["Mo–Si 2.56 Å, order 0.79", "Si–C 2.72 Å, order 0.10"], "other_bonds_between_the_two": ["Mo–Si 2.58 Å, order 0.73", "C–Si 2.95 Å, order 0.13"], "charge_on_the_first_reactants_atoms_e": 0.23}]}], "rates": {"°C": [100, 200, 300, 400], "log10_rate_constant_cm3_per_molecule_and_s": {"ωB97M-V": [-41.8, -36.3, -32.6, -30.0], "PW6B95-D3(BJ)": [-40.4, -35.1, -31.7, -29.2], "PBE0-D3(BJ)": [-40.9, -35.5, -32.0, -29.5], "r²SCAN-D4": [-41.9, -36.3, -32.6, -30.0], "range": [1.5, 1.2, 0.9, 0.8]}, "ωB97M-V_log10_chance_per_collision": [-32.3, -26.8, -23.2, -20.6], "ωB97M-V_limited_at_300_°C_by": "a saddle", "ωB97M-V_tunnelling_factor_at_the_highest_saddle": [1.1, 1.1, 1.0, 1.0]}, "notes_on_the_results": {"doubts": ["In the product an atom bridges the metal and a Si (Si–H 1.66 Å, order 0.56), which its formula doesn't show."]}, "run_times": ["search over shapes, conformers and spins, with the learned potential OrbMol-v2, 4 runs (8 to 23 atoms): 16 to 291 s each on 4 vCPUs (AMD EPYC, Intel Xeon).", "ωB97X-D3(BJ) relaxations and vibrations, and single points in four functionals, in PySCF, 2 runs (19 to 23 atoms): 2,942 to 4,451 s each on 8 vCPUs (AMD EPYC, Intel Xeon).", "ωB97X-D3(BJ) relaxations and vibrations, and single points in four functionals, in PySCF, 2 runs (8 to 12 atoms): 60 to 223 s each on 4 vCPUs (AMD EPYC, Intel Xeon).", "search for a reaction's path, with the learned potential OrbMol-v2, 2 runs (31 atoms): 2,045 to 2,366 s each on 16 vCPUs (AMD EPYC, Intel Xeon).", "ωB97X-D3(BJ) saddle search and vibrations, and single points in four functionals, in PySCF, 2 runs (31 atoms): 16,480 to 16,780 s each on 16 vCPUs (AMD EPYC).", "ωB97X-D3(BJ) relaxation of a complex, its vibrations, and single points in four functionals, in PySCF, 2 runs (31 atoms): 7,394 to 7,807 s each on 16 vCPUs (AMD EPYC, Intel Xeon)."]}